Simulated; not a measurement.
{"property": "how strain changes a point defect's energies", "host": "polar Hf0.5Zr0.5O2 with its cations ordered", "formula": "HfZrO4", "defect": "Mg on a site of Hf paired with Y on a site of Zr", "symbol": "Mg_Hf–Y_Zr", "method": "Plane-wave PAW DFT, in a supercell of 144 sites with one k-point away from Γ, Gaussian smearing of 0.01 eV and no symmetry, at 0 K and without vibrations, dispersion or spin–orbit coupling. Each charge starts from its own lowest site, structure and spin, which a search of many sites, rebonded shapes and random moves had found in r²SCAN and HSE06, without strain and with an older build. At the charge -1 the start is instead a lower state that another HSE06 run had found. HSE06 relaxed the atoms to 0.005 eV/Å without strain, and to 0.01 at each strain of the series. DD-r²SCAN and r²SCAN each moved the atoms again, without strain. Each method has its own lattice and elastic constants, and its cutoff's middle is 510 eV in HSE06, 570 eV in DD-r²SCAN and 570 eV in r²SCAN. DD-r²SCAN is a dielectric-dependent global hybrid on r²SCAN, whose 20.5% of exact exchange is the inverse of r²SCAN's optical permittivity. Each relaxed cell was searched for lower electronic states. A strained one starts from the unstrained structure and magnetic order, so another form may come lower under strain. Dipoles come from the stress less the perfect supercell's, averaged over the defect's own symmetry. Charged formation energies have Kumagai and Oba's correction, with r²SCAN's static permittivity and its slope in the strain. Their dipoles take the band edge's own slope, in place of the program's estimated offset.", "known_error": "Against measurements, and as a share of their mean size, HSE06 missed the volumes of 12 dopants in Si, Ge, GaAs and diamond by 20% on average, the pressure shifts of 16 levels in Si, Ge, GaAs and InP by 19%, and the traceless dipoles of 6 defects in Si and diamond by 26%, with every clear sign right. Most of those levels' shifts are largely the band's own. No other host was checked, and so no oxide or nitride.", "definitions": "Strain and stress are positive in tension. The conventional cell's a lies along x and its b in the plane of x and y, and tensors are listed as xx, yy, zz, yz, xz and xy. The elastic dipole is minus the formation energy's slope in the strain, with the atoms' chemical potentials fixed. The relaxation volume is that energy's slope in the pressure, where 1 Å³ is 6.24 meV/GPa. It's the crystal's change of volume at a fixed number of sites. An atom's listed neighbours are only its nearest, and may leave out bonds that are over about a tenth longer. A charged defect's values depend on where its electrons go, and have the Fermi level tied to the valence band's top unless they name the conduction band. Where a strain splits either edge, dipoles and slopes take its mean, while the series takes the highest valence state and the lowest conduction one. Under biaxial strain the crystal is a film on the named plane with a free face, and under uniaxial stress a bar along the named direction with free sides, both by linear elasticity. The values hold only for the printed form and its copies under the host's symmetry. Any form on an unlike site or along an unlike bond wasn't strained, though it can lie close in energy and have slopes of the other sign.", "notes": ["At the charge -3: In the search this pair lay above its separated parts at every Fermi level, so it isn't bound, and would last only while they can't move.", "By the search and further runs it can also take the charge 0 and +1, at which it wasn't strained."], "host_crystal": {"space_group": "Pc", "a_b_c_Å": {"HSE06": [5.256, 5.046, 5.072], "DD-r²SCAN": [5.242, 5.034, 5.059], "r²SCAN": [5.265, 5.051, 5.078]}, "β_in_HSE06_degrees": 90.2, "volume_per_atom_Å3": {"HSE06": 11.21, "DD-r²SCAN": 11.13, "r²SCAN": 11.25}, "bulk_modulus_GPa": {"HSE06": 215, "DD-r²SCAN": 227, "r²SCAN": 214}, "elastic_constants_in_HSE06_GPa": {"C11": 370, "C12": 141, "C13": 105, "C22": 415, "C23": 132, "C25": 3, "C33": 406, "C35": 3, "C44": 95, "C46": -2, "C55": 88, "C66": 130}, "band_gap_eV": {"HSE06": 5.63, "DD-r²SCAN": 6.36, "r²SCAN": 4.47}, "gap_under_pressure_meV_per_GPa": {"HSE06": 10.9, "DD-r²SCAN": 13.5, "r²SCAN": 13.0}, "dipole_to_add_per_unit_charge_for_the_conduction_band_in_HSE06_eV": [-0.3, 3.6, 4.3, 0.0, 0.6, 0.0]}, "states": [{"charge": -1, "net_spin_μB": 0, "structure_in_HSE06": {"point_group_within_0.1_Å": "1", "in_words": "One Mg has 6 O at 2.08 to 2.20 Å, and lies 0.17 Å from a site of Hf, which in the perfect crystal has 7 neighbours at a mean 2.15 Å. One Y has 7 O at 2.13 to 2.43 Å, and lies on a site of Zr, which in the perfect crystal has 7 neighbours at a mean 2.16 Å. The host's other largest moves are O by 0.83 Å and O by 0.48 Å.", "nearest_atoms_Å": ["Mg 0.18 -1.35 1.33", "Y -0.18 1.35 -1.33", "O -1.33 -2.28 2.42", "O 0.63 -0.28 3.10", "O -1.17 0.08 0.50", "O 1.35 -2.69 2.49", "O 0.68 -0.40 -2.20", "O 1.67 -0.17 0.37", "O 1.18 -2.71 -0.08", "O 1.20 2.48 -0.01", "O -1.99 0.31 -2.22", "O -1.33 2.81 -2.65", "O 1.42 2.47 -2.65", "O -1.47 2.77 0.00", "O -2.60 -0.23 0.40"]}, "Bader_charges_and_volumes_in_HSE06": "Mg +1.77 e and 4.8 Å³; Y +2.28 e and 11.6 Å³; the perfect host's Hf +2.78 e and 9.7 Å³; the perfect host's O -1.38 e and 11.9 Å³; the perfect host's Zr +2.74 e and 9.8 Å³", "elastic_dipole_eV": {"HSE06": [5.5, 19.6, 20.2, 4.5, -2.0, 2.2], "DD-r²SCAN": [5.5, 20.3, 20.8, 4.9, -2.2, 2.1], "r²SCAN": [5.2, 19.5, 20.1, 4.5, -2.2, 2.0]}, "relaxation_volume_Å3": {"HSE06": 10.8, "DD-r²SCAN": 10.8, "r²SCAN": 10.9}, "relaxation_volume_with_the_Fermi_level_at_the_conduction_band_Å3": {"HSE06": 9.1, "DD-r²SCAN": 8.6, "r²SCAN": 8.8}, "slopes_of_the_formation_energy": {"meV_per_%_of_biaxial_strain": {"(0 0 1)": {"HSE06": -134, "DD-r²SCAN": -132, "r²SCAN": -126}}, "meV_per_%_of_strain_under_uniaxial_stress": {"[1 0 0]": {"HSE06": 35, "DD-r²SCAN": 44, "r²SCAN": 42}}}}, {"charge": -3, "net_spin_μB": 0, "structure_in_HSE06": {"point_group_within_0.1_Å": "1", "in_words": "One Y has 7 O at 2.15 to 2.35 Å, and lies on a site of Zr, which in the perfect crystal has 7 neighbours at a mean 2.16 Å. One Mg has 6 O at 2.08 to 2.28 Å, and lies on a site of Hf, which in the perfect crystal has 7 neighbours at a mean 2.15 Å.", "nearest_atoms_Å": ["Y -1.48 0.03 1.21", "Mg 1.48 -0.03 -1.21", "O 0.52 -1.65 -2.07", "O 0.10 1.10 -0.12", "O 1.98 -0.98 0.62", "O -0.64 -1.81 0.48", "O 3.18 -1.01 -2.08", "O -0.07 1.08 2.54", "O 2.73 1.42 -0.01", "O -3.37 -1.00 0.44", "O 2.53 1.45 -2.60", "O -2.67 1.48 -0.10", "O -2.13 -0.99 3.18", "O -2.80 1.45 2.53"]}, "Bader_charges_and_volumes_in_HSE06": "Y +2.26 e and 11.4 Å³; Mg +1.77 e and 4.9 Å³", "elastic_dipole_eV": {"HSE06": [6.1, 18.7, 16.6, 0.7, 0.0, -0.7], "DD-r²SCAN": [6.6, 19.3, 17.2, 0.7, -0.2, -0.6], "r²SCAN": [5.9, 18.0, 16.5, 0.7, -0.2, -0.7]}, "relaxation_volume_Å3": {"HSE06": 9.8, "DD-r²SCAN": 9.9, "r²SCAN": 9.8}, "relaxation_volume_with_the_Fermi_level_at_the_conduction_band_Å3": {"HSE06": 4.6, "DD-r²SCAN": 3.4, "r²SCAN": 3.6}, "slopes_of_the_formation_energy": {"meV_per_%_of_biaxial_strain": {"(0 0 1)": {"HSE06": -151, "DD-r²SCAN": -155, "r²SCAN": -140}}, "meV_per_%_of_strain_under_uniaxial_stress": {"[1 0 0]": {"HSE06": 20, "DD-r²SCAN": 23, "r²SCAN": 24}}}}], "levels": [{"transition": "(-1/-3)", "notes": ["These charges' lowest forms are different centres, on unlike sites, along unlike axes or with their parts exchanged. So this level and its shifts hold only if the defect can move from one to the other."], "above_the_valence_band_eV": {"HSE06": 1.5, "DD-r²SCAN": 1.75, "r²SCAN": 0.63}, "growth_of_its_distance_from_the_valence_band_meV_per_GPa": {"HSE06": -3, "DD-r²SCAN": -3, "r²SCAN": -3}, "growth_of_its_distance_from_the_conduction_band_meV_per_GPa": {"HSE06": 14, "DD-r²SCAN": 16, "r²SCAN": 16}}], "agreement_of_the_methods": "Each of the defect's volumes and slopes has 3 methods. Of the 9 that aren't close to zero, they agree on every sign, and their range is a median 10% of the largest size. They agree on the order of the charges' volumes.", "series_in_HSE06": {"hydrostatic_pressure": {"volume_change_%": [-1.5, 0.0, 1.5], "pressure_GPa": [3.38, 0.0, -3.06], "band_gap_eV": [5.668, 5.627, 5.598], "charge_-1": {"change_in_formation_energy_meV": [220, 0, -217], "mean_distance_from_Mg_to_its_6_nearest_O_Å": [2.121, 2.131, 2.142], "mean_distance_from_Y_to_its_6_nearest_O_Å": [2.253, 2.266, 2.279]}, "charge_-3": {"change_in_formation_energy_meV": [205, 0, -197], "mean_distance_from_Y_to_its_7_nearest_O_Å": [2.26, 2.272, 2.285], "mean_distance_from_Mg_to_its_6_nearest_O_Å": [2.153, 2.163, 2.173]}, "(-1/-3)_between_different_centres_above_the_valence_band_eV": [1.489, 1.496, 1.507]}, "biaxial_strain_on_(0 0 1)": {"strain_%": [-2.0, -1.0, 0.0, 1.0, 2.0], "stress_GPa": [-10.21, -4.89, 0.0, 4.36, 8.01], "volume_change_per_unit_strain": 1.42, "band_gap_eV": [5.648, 5.638, 5.627, 5.625, 5.643], "rise_of_the_valence_top_beyond_its_mean_slope_meV": [0, -1, 0, -4, -19], "charge_-1": {"change_in_formation_energy_meV": [226, 126, 0, -139, -276], "mean_distance_from_Mg_to_its_6_nearest_O_Å": [2.114, 2.122, 2.131, 2.14, 2.147], "mean_distance_from_Y_to_its_6_nearest_O_Å": [2.241, 2.253, 2.266, 2.279, 2.293]}, "charge_-3": {"change_in_formation_energy_meV": [260, 147, 0, -156, -299], "mean_distance_from_Y_to_its_7_nearest_O_Å": [2.25, 2.261, 2.272, 2.284, 2.296], "mean_distance_from_Mg_to_its_6_nearest_O_Å": [2.147, 2.155, 2.163, 2.171, 2.176]}, "(-1/-3)_between_different_centres_above_the_valence_band_eV": [1.513, 1.507, 1.496, 1.488, 1.485]}, "uniaxial_stress_along_[1 0 0]": {"strain_%": [-1.0, 0.0, 1.0], "stress_GPa": [-3.24, 0.0, 2.98], "volume_change_per_unit_strain": 0.55, "band_gap_eV": [5.607, 5.627, 5.648], "charge_-1": {"change_in_formation_energy_meV": [-41, 0, 30], "mean_distance_from_Mg_to_its_6_nearest_O_Å": [2.13, 2.131, 2.133], "mean_distance_from_Y_to_its_6_nearest_O_Å": [2.263, 2.266, 2.269]}, "charge_-3": {"change_in_formation_energy_meV": [-24, 0, 15], "mean_distance_from_Y_to_its_7_nearest_O_Å": [2.268, 2.272, 2.276], "mean_distance_from_Mg_to_its_6_nearest_O_Å": [2.164, 2.163, 2.162]}, "(-1/-3)_between_different_centres_above_the_valence_band_eV": [1.505, 1.496, 1.489]}}, "run_times": ["HSE06 relaxation and search for lower states of the perfect supercell, in the DFT code (144 atoms): 38 s on one H100.", "HSE06 relaxation and search for lower states, in the DFT code, 2 runs (144 atoms): 41 to 46 s each on one H100.", "HSE06 relaxations and searches for lower states under strain of the perfect supercell, in the DFT code, 2 runs (144 atoms): 71 to 140 s each on one H200.", "HSE06 relaxations and searches for lower states under strain of the perfect supercell, in the DFT code (144 atoms): 72 s on one H100.", "HSE06 relaxations and searches for lower states under strain, in the DFT code, 2 runs (144 atoms): 309 to 326 s each on one H100.", "DD-r²SCAN relaxation and search for lower states of the perfect supercell, in the DFT code (144 atoms): 51 s on one H100.", "DD-r²SCAN relaxation and search for lower states, in the DFT code, 2 runs (144 atoms): 52 to 63 s each on one H100.", "r²SCAN relaxation and search for lower states of the perfect supercell, in the DFT code (144 atoms): 185 s on 8 vCPUs (AMD EPYC).", "r²SCAN relaxation and search for lower states, in the DFT code, 2 runs (144 atoms): 362 to 422 s each on 8 vCPUs (AMD EPYC 9755)."]}